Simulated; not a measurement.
{"title": "H dissolved in WSi₂, between its sites and at its vacancies", "series": ["H in silicides, at vacancies", "H in silicides, between the sites", "Light impurities in WSi₂, at Si vacancies", "Light impurities in WSi₂, at W vacancies", "Light impurities in WSi₂, between the sites"], "method": "Plane-wave PAW DFT in VASP 6.6.1, in a neutral periodic cell of the ideal crystal, of fixed size, with no spin–orbit coupling. The supercells have no spin, though PBEsol tested the guest's main structures for a moment. The learned potentials PET-OMat-S 1.0 and PET-MAD-S 1.6 proposed structures and shaped the optimiser's steps, and give none of the values. r²SCAN relaxed them with quicker settings: a coarse 2×2×2 k-mesh, a smearing of 0.2 eV, a cutoff of 400 eV, and softer PAW datasets, some with fewer semicore shells. Those also gave the guest's force constants, by central differences with the host held still. Its final energies are single points at 500 eV, with the recommended or harder datasets, on a 4×4×4 mesh in the coarse mesh's density (Harris's energy), extrapolated from a smearing of 0.1 eV to none. For those each structure was given any symmetry that it had within 0.1 Å, and stretched to those datasets' lattice, which was relaxed at 800 eV. r²SCAN+rVV10, PBEsol and RPBE gave single points at those structures on the coarse mesh, stretched to each one's own lattice (for r²SCAN+rVV10 only to first order, by the pressure), and take r²SCAN's correction for the mesh and its force constants. Each relaxed its own gases and elements.", "search": "Each potential relaxed the guest from starts all over the crystal and within 2.8 Å of each vacancy, and shook the lowest forms. Forms with a neighbour of another element in the vacancy, and the guest at that neighbour's site, were also sought. r²SCAN screened the unlike low ones by single points, and relaxed the likeliest. A lower form can be missed, and the guest meets no other defect or guest. Twenty random cases were searched again, harder and from another seed but with the same potentials. They gave no lower interstitial, and one trap that was 0.04 eV lower. ", "definitions": "A solution energy is that of putting one guest atom in the crystal, in the lowest form found, and is positive where that costs energy. It's static unless it has the zero-point energies, of the guest and the gas alone. At a vacancy the guest may take the empty site or lie beside it, and the removed atom joins its own pure element (diamond-cubic Si; body-centred cubic W), so those energies are lower in a crystal that is poor in that element, and the sites are not for one equilibrium. A binding energy is that gained when an interstitial guest meets a vacancy that is already there. A solubility is the guests per host atom in equilibrium with 1 bar of each named gas, for an ideal gas and guests that don't meet. Above about −2 it only says how far the guest's activity must fall for the solution to be dilute, and any compound that the guest forms with the host would cap it. Values at a temperature count the guest's own harmonic vibrations and its equivalent places, but not the host's vibrations, expansion, melting or changes of phase, which can be worth a decade or two. A relaxation volume is the defect's swelling of the crystal at a fixed shape: the rise in the cell's pressure times its volume, over the bulk modulus for an even scaling of the perfect crystal. A free crystal's can differ much where the crystal is anisotropic or its atoms shift under pressure, and a small one even in sign. The strain energy is roughly what the even swelling would release, and hasn't been taken off.", "known_errors": "We found no sound measurement for this sort of guest and host, so these values are unchecked. In tests, a still finer mesh moved solution and binding energies by up to 0.07 eV (6%) in eight cases, harder datasets at 600 eV by up to 0.04 eV (1%) in six, and a self-consistent density moved five solution energies by up to 0.03 eV (1%). Seventeen metals' vacancies were within 3% of a second program's. The fine mesh's own correction can be 0.6 eV (20 to 60%), so the other methods, which borrow it, aren't wholly independent. The cell's size wasn't tested. Relaxation volumes come from the coarse mesh, and were up to 12% off for five interstitials, and probably about 20% for copper's vacancy, though one doubtful test gave 50%.", "doubts": ["Some of these results are doubtful; see the notes after them."], "host": {"name": "WSi₂", "structure": "tetragonal MoSi₂ type", "space_group": "I4/mmm (139)", "r²SCAN lattice constants, Å": [3.213, 3.213, 7.805], "r²SCAN bulk modulus, under a uniform stretch with no relaxation, GPa": 238, "supercell": "192 sites, about 15 Å or more from their images", "formation energy, eV per atom": {"r²SCAN": -0.3, "r²SCAN+rVV10": -0.33, "PBEsol": -0.45, "RPBE": -0.31}, "r²SCAN mean Bader charges, e": {"W": 0.08, "Si": -0.04}}, "forms": {"as an interstitial": {"solution energy, eV": {"from H₂ gas": {"static": {"r²SCAN": 1.47, "r²SCAN+rVV10": 1.43, "PBEsol": 1.21, "RPBE": 1.52}, "with zero-point energies": {"r²SCAN": 1.55, "r²SCAN+rVV10": 1.51, "PBEsol": 1.3, "RPBE": 1.6}}}, "agreement": "r²SCAN, r²SCAN+rVV10, PBEsol and RPBE put the static solution energy from H₂ gas from 1.21 to 1.52 eV, a spread of 21% of r²SCAN's value.", "log₁₀ of the solubility in this form": {"under H₂": {"100 °C": {"r²SCAN": -23.6, "r²SCAN+rVV10": -23.1, "PBEsol": -20.2, "RPBE": -24.3}, "400 °C": {"r²SCAN": -14.6, "r²SCAN+rVV10": -14.4, "PBEsol": -12.7, "RPBE": -15.0}, "800 °C": {"r²SCAN": -10.4, "r²SCAN+rVV10": -10.3, "PBEsol": -9.3, "RPBE": -10.7}}}, "r²SCAN's lowest form": {"form": "The guest lies 1.65 Å from the nearest site, which is one of Si.", "guest's nearest atoms' distances, Å": {"Si": [1.8, 1.8], "W": [1.85, 1.85]}, "guest's Bader charge, e": -0.63, "guest's Bader volume, Å³": 3.8, "quanta of the guest's vibrations, meV": [123, 148, 162], "relaxation volume, Å³": 3.0, "strain energy of the fixed cell, eV": 0.0, "atoms around the guest (x y z from it, Å)": "Si 1.75 0.00 0.42; Si -1.75 0.00 0.42; W 0.00 -1.61 -0.91; W 0.00 1.61 -0.91; Si 0.00 1.63 1.72; Si 0.00 -1.63 1.72; Si 1.62 0.00 -2.21; Si -1.62 0.00 -2.21; W 1.61 0.00 2.99; W -1.61 0.00 2.99"}}, "at the Si vacancy": {"lone vacancy's formation energy, eV": {"r²SCAN": 1.92, "r²SCAN+rVV10": 2.06, "PBEsol": 2.23, "RPBE": 1.74}, "solution energy, with the making of the vacancy, eV": {"from H₂ gas": {"static": {"r²SCAN": 1.63, "r²SCAN+rVV10": 1.71, "PBEsol": 1.8, "RPBE": 1.67}, "with zero-point energies": {"r²SCAN": 1.65, "r²SCAN+rVV10": 1.73, "PBEsol": 1.82, "RPBE": 1.69}}}, "binding energy, eV": {"static": {"r²SCAN": 1.76, "r²SCAN+rVV10": 1.78, "PBEsol": 1.65, "RPBE": 1.59}, "with zero-point energies": {"r²SCAN": 1.82, "r²SCAN+rVV10": 1.84, "PBEsol": 1.71, "RPBE": 1.65}}, "agreement": "r²SCAN, r²SCAN+rVV10, PBEsol and RPBE put the static binding energy from 1.59 to 1.78 eV, a spread of 11% of r²SCAN's value.", "log₁₀ of the vacancies per host atom that would trap half of the guests": {"100 °C": {"r²SCAN": -24.6, "r²SCAN+rVV10": -24.9, "PBEsol": -23.2, "RPBE": -22.4}, "400 °C": {"r²SCAN": -13.9, "r²SCAN+rVV10": -14.1, "PBEsol": -13.1, "RPBE": -12.7}, "800 °C": {"r²SCAN": -9.0, "r²SCAN+rVV10": -9.1, "PBEsol": -8.5, "RPBE": -8.2}}, "in r²SCAN": {"form": "The guest lies 0.88 Å from the nearest site, which is one of Si. Site with no atom of its own within 0.7 Å: Si (0.9 Å from the guest).", "guest's nearest atoms' distances, Å": {"W": [1.76], "Si": [2.27, 2.27, 2.27, 2.27]}, "guest's Bader charge, e": -0.28, "guest's Bader volume, Å³": 4.8, "quanta of the guest's vibrations, meV": [45, 45, 221], "relaxation volume, Å³": -1.5, "strain energy of the fixed cell, eV": 0.0, "atoms around the guest (x y z from it, Å)": "W 0.00 0.00 -1.76; Si 1.57 -1.57 -0.42; Si 1.57 1.57 -0.42; Si -1.57 1.57 -0.42; Si -1.57 -1.57 -0.42; W 1.65 -1.65 2.20; W 1.65 1.65 2.20; W -1.65 -1.65 2.20; W -1.65 1.65 2.20; Si 0.00 3.14 0.88; Si 0.00 -3.14 0.88; Si 3.14 0.00 0.88; Si -3.14 0.00 0.88; Si 0.00 0.00 3.30"}}, "at the W vacancy": {"lone vacancy's formation energy, eV": {"r²SCAN": 3.23, "r²SCAN+rVV10": 3.31, "PBEsol": 3.13, "RPBE": 2.85}, "solution energy, with the making of the vacancy, eV": {"from H₂ gas": {"static": {"r²SCAN": 3.93, "r²SCAN+rVV10": 3.98, "PBEsol": 3.72, "RPBE": 3.69}, "with zero-point energies": {"r²SCAN": 3.97, "r²SCAN+rVV10": 4.03, "PBEsol": 3.77, "RPBE": 3.73}}}, "binding energy, eV": {"static": {"r²SCAN": 0.77, "r²SCAN+rVV10": 0.76, "PBEsol": 0.63, "RPBE": 0.68}, "with zero-point energies": {"r²SCAN": 0.8, "r²SCAN+rVV10": 0.8, "PBEsol": 0.66, "RPBE": 0.72}}, "agreement": "r²SCAN, r²SCAN+rVV10, PBEsol and RPBE put the static binding energy from 0.63 to 0.77 eV, a spread of 18% of r²SCAN's value.", "log₁₀ of the vacancies per host atom that would trap half of the guests": {"100 °C": {"r²SCAN": -11.1, "r²SCAN+rVV10": -11.1, "PBEsol": -9.3, "RPBE": -10.0}, "400 °C": {"r²SCAN": -6.4, "r²SCAN+rVV10": -6.4, "PBEsol": -5.4, "RPBE": -5.8}, "800 °C": {"r²SCAN": -4.3, "r²SCAN+rVV10": -4.3, "PBEsol": -3.6, "RPBE": -3.9}}, "in r²SCAN": {"form": "The guest lies 1.24 Å from the nearest site, which is one of W. Site with no atom of its own within 0.7 Å: W (1.2 Å from the guest).", "guest's nearest atoms' distances, Å": {"Si": [1.53]}, "guest's Bader charge, e": -0.65, "guest's Bader volume, Å³": 6.1, "quanta of the guest's vibrations, meV": [61, 61, 238], "relaxation volume, Å³": 0.3, "strain energy of the fixed cell, eV": 0.0, "atoms around the guest (x y z from it, Å)": "Si 0.00 0.00 -1.53; Si 1.65 -1.65 -0.01; Si 1.65 1.65 -0.01; Si -1.65 1.65 -0.01; Si -1.65 -1.65 -0.01; Si 1.56 1.56 2.49; Si 1.56 -1.56 2.49; Si -1.56 -1.56 2.49; Si -1.56 1.56 2.49; W 0.00 3.20 1.24; W 0.00 -3.20 1.24; W 3.20 0.00 1.24; W -3.20 0.00 1.24; Si 0.00 -3.21 -1.36; Si 0.00 3.21 -1.36; Si 3.21 0.00 -1.36; Si -3.21 0.00 -1.36; W 1.60 -1.60 -2.65; W 1.60 1.60 -2.65; W -1.60 -1.60 -2.65; W -1.60 1.60 -2.65"}}}, "notes_on_the_results": {"doubts": ["Vacancies' energies converge slowly with the cell's size in MoSi₂ and WSi₂. "]}, "run_times": ["a perfect crystal, relaxed in r²SCAN in VASP, 4 runs (1 to 3 atoms): 74 to 657 s each on 32 vCPUs (AMD EPYC, Intel Xeon).", "a perfect crystal, relaxed in PBEsol in VASP, 3 runs (1 to 3 atoms): 35 to 256 s each on 32 vCPUs (AMD EPYC).", "a perfect crystal, relaxed in RPBE in VASP, 3 runs (1 to 3 atoms): 33 to 394 s each on 32 vCPUs (AMD EPYC, Intel Xeon).", "a perfect crystal, relaxed in r²SCAN+rVV10 in VASP, 3 runs (1 to 3 atoms): 73 to 430 s each on 32 vCPUs (AMD EPYC).", "a reference gas, relaxed in r²SCAN in VASP, with its vibrations (2 atoms): 197 s on 16 vCPUs (AMD EPYC).", "a reference gas, relaxed in PBEsol in VASP, with its vibrations (2 atoms): 195 s on 16 vCPUs (AMD EPYC).", "a reference gas, relaxed in RPBE in VASP, with its vibrations (2 atoms): 90 s on 16 vCPUs (AMD EPYC).", "a reference gas, relaxed in r²SCAN+rVV10 in VASP, with its vibrations (2 atoms): 550 s on 16 vCPUs (AMD EPYC).", "single points in r²SCAN and r²SCAN+rVV10 in VASP, with Bader charges by critic2, and r²SCAN's levels on the fine mesh, 8 runs (191 to 193 atoms): 6,140 to 10,103 s each on 32 vCPUs (AMD EPYC, Intel Xeon).", "a PBEsol single point in VASP, on the coarse mesh, 8 runs (191 to 193 atoms): 1,476 to 2,949 s each on 16 vCPUs (AMD EPYC, Intel Xeon).", "a RPBE single point in VASP, on the coarse mesh, 8 runs (191 to 193 atoms): 1,568 to 3,110 s each on 16 vCPUs (AMD EPYC, Intel Xeon).", "a search for forms and paths with the learned potential PET-OMat-S 1.0, which only proposes structures (193 atoms): 911 s on 8 vCPUs (AMD EPYC).", "a search for forms and paths with the learned potential PET-MAD-S 1.6, which only proposes structures (193 atoms): 2,043 s on 8 vCPUs (AMD EPYC).", "the choice of the next runs, with any further paths from the learned potential PET-OMat-S 1.0, 7 runs: 1 to 3 s each on 4 vCPUs (AMD EPYC, Intel Xeon).", "a r²SCAN single point in VASP, to screen a proposed structure, 24 runs (191 to 193 atoms): 1,443 to 3,057 s each on 16 vCPUs (AMD EPYC, Intel Xeon).", "a r²SCAN relaxation in VASP, with the guest's force constants, 6 runs (192 to 193 atoms): 3,456 to 9,416 s each on 32 vCPUs (AMD EPYC, Intel Xeon).", "a r²SCAN search for a saddle in VASP, with the guest's force constants and a descent to its ends, 9 runs (193 atoms): 2,058 to 17,571 s each on 32 vCPUs (AMD EPYC, Intel Xeon).", "a r²SCAN search for a saddle in VASP, from an elastic band, with the guest's force constants and a descent to its ends, 2 runs (193 atoms): 7,565 to 21,733 s each on 32 vCPUs (AMD EPYC).", "PBEsol single points in VASP, with and without spin, 4 runs (192 to 193 atoms): 4,182 to 4,478 s each on 16 vCPUs (AMD EPYC).", "a search for single sites' forms with the learned potential PET-MAD-S 1.6, which only proposes structures, 2 runs (191 atoms): 681 to 781 s each on 4 vCPUs (AMD EPYC).", "a search for single sites' forms with the learned potential PET-OMat-S 1.0, which only proposes structures, 2 runs (191 atoms): 426 to 678 s each on 4 vCPUs (AMD EPYC).", "a r²SCAN relaxation in VASP, 2 runs (191 atoms): 2,045 to 2,592 s each on 32 vCPUs (AMD EPYC).", "a search for the guest's forms at a vacancy with the learned potential PET-OMat-S 1.0, which only proposes structures, 4 runs (192 atoms): 203 to 254 s each on 8 vCPUs (AMD EPYC, Intel Xeon).", "a search for the guest's forms at a vacancy with the learned potential PET-MAD-S 1.6, which only proposes structures, 2 runs (192 atoms): 342 to 366 s each on 8 vCPUs (AMD EPYC)."]}